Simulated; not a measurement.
{"title": "Ordered monolayers of R–OH (R = 1H,1H,2H,2H-perfluorodecyl) on bare monoclinic HfO₂(-111)", "method": "Plane-wave PAW DFT in VASP 6.6.1, at 0 K with no vibrations. rev-vdW-DF2 relaxed the structures, and r²SCAN+rVV10, optB88-vdW and BEEF-vdW are single points on those. The three vdW-DFs use VASP's recommended PAW datasets at 500 eV, and r²SCAN+rVV10 harder ones at 600 eV. The single points have real-space projectors, a dipole correction and on a metal a finer mesh of k-points than the relaxations. Smearing is Gaussian, of 0.15 eV on a metal and otherwise 0.03, and energies are extrapolated to none. At each density, rigid molecules with extended chains were packed from random starts, the learned potential PET-MAD-S with D3 relaxed and varied the best of those, and DFT relaxed the lowest few. The free molecule is the lowest of up to four conformers, with its chain extended. A second search on the potential began from the lowest arrangements of the heads and their protons that it had found with ethyl tails.", "known_errors": "This kind of calculation missed our marks against measured monolayers, each of which was compared at its measured density, or else at the one with the lowest energy per molecule. For 33 layers the change of work function was off by 0.5 to 0.6 eV (69 to 87%, by the functional), mostly too negative, which is about as poor as guessing one value. Only 8 of those were measured from a clean face, and there rev-vdW-DF2 was off by 0.4 eV (56%). The tilts of 22 were off by 23° (109%), mostly too large. The thicknesses of 13 were off by 18%, and the densities of 18 by 19%, both mostly too small. The energies are unchecked. A second, harder search of 55 random layers found a packing over 0.1 eV lower for 3 of them, by up to 0.3 eV (16%). It moved their changes of work function, which depend strongly on the packing, by about 0.14 eV (12%) on average, and by up to 1.6 eV. Finer k-points moved 16 layers' energies by at most 0.02 eV (0.3% on average). The layer is a perfect crystal with at most three molecules in its cell, on a flat face. So small a cell can space the heads unevenly, which overstates a layer's crowding. A real layer has disordered chains, domains and pinholes, and may rebuild the face, as thiolates do on Cu, Ag and Au by binding adatoms. The search started from the stated form of the head, with acidic protons free to move, so another form may be lower. No barrier to forming the layer, or to its falling apart, was calculated. The energies leave out the entropy that a gas loses on binding, and any solvent, so they don't by themselves say which density forms. ", "face": {"name": "bare monoclinic HfO₂(-111)", "made": "The slab was cut from the bulk crystal, with 3 trilayers, of which the lowest is held. Its back is bare and relaxed. It keeps the lattice constants of r²SCAN+rVV10, and was relaxed again in each layer's own cell."}, "molecule": {"formula": "C₁₀H₅F₁₇O", "smiles": "OCCC(F)(F)C(F)(F)C(F)(F)C(F)(F)C(F)(F)C(F)(F)C(F)(F)C(F)(F)F", "R": "1H,1H,2H,2H-perfluorodecyl"}, "equation": "R–OH → RO* + H*", "notation": "* marks what is on the face, and a negative energy is downhill from the clean face and the gas. The H* is on one of the face's anions. A tilt is from the face's normal, and the thickness runs from the clean face's highest atom to each molecule's highest, both other than H, and is averaged over the cell's molecules. The change of work function is that of the vacuum level over the face, against that under the slab. It leaves out band bending.", "layers": [{"molecules_per_nm²": 3.44, "area_per_molecule_Å²": 29.1, "molecules_in_the_cell": 3, "k_points": "2×3", "energy_of_the_equation_per_molecule_eV": {"rev-vdW-DF2": -2.08, "r²SCAN+rVV10": -2.43, "optB88-vdW": -2.65, "BEEF-vdW": -1.91}, "energy_per_area_in_rev-vdW-DF2_eV_per_nm²": -7.1, "change_of_work_function_eV": {"rev-vdW-DF2": 0.09, "r²SCAN+rVV10": 0.14, "optB88-vdW": 0.1, "BEEF-vdW": 0.18}, "tilt_of_each_tail_degrees": [30, 32, 37], "thickness_Å": 12.6, "gauche_bonds_within_the_cell's_tails": 2, "each_molecule's_bonds_to_the_face_Å": ["O–Hf 2.06", "O–Hf 2.24", "O–Hf 2.06"], "packings_relaxed_with_the_potential": 478, "DFT's_other_packings_above_it_eV_per_molecule": [0.01, 0.18], "notes_on_the_results": {"doubts": ["Protons moved as it relaxed. In each cell the molecules have given 2 to the face, where by the equation they give 3. The values are of the relaxed structure."]}}, {"molecules_per_nm²": 2.29, "area_per_molecule_Å²": 43.7, "molecules_in_the_cell": 1, "k_points": "3×3", "energy_of_the_equation_per_molecule_eV": {"rev-vdW-DF2": -2.26, "r²SCAN+rVV10": -2.65, "optB88-vdW": -2.8, "BEEF-vdW": -2.0}, "energy_per_area_in_rev-vdW-DF2_eV_per_nm²": -5.2, "change_of_work_function_eV": {"rev-vdW-DF2": -1.22, "r²SCAN+rVV10": -1.18, "optB88-vdW": -1.22, "BEEF-vdW": -1.14}, "tilt_of_each_tail_degrees": [54], "thickness_Å": 9.3, "gauche_bonds_within_the_cell's_tails": 1, "each_molecule's_bonds_to_the_face_Å": ["O–Hf 2.01, F–Hf 2.63"], "packings_relaxed_with_the_potential": 222, "DFT's_other_packings_above_it_eV_per_molecule": [0.0]}], "between_the_densities": {"molecules_per_nm²_with_the_lowest_energy_per_molecule": {"rev-vdW-DF2": 2.29, "r²SCAN+rVV10": 2.29, "optB88-vdW": 2.29, "BEEF-vdW": 2.29}, "one_density_is_within_0.05_eV_of_the_lowest_in_every_method": true, "energy_of_each_added_molecule_eV": {"from 2.29 to 3.44 per nm²": {"rev-vdW-DF2": -1.7, "r²SCAN+rVV10": -2.0, "optB88-vdW": -2.3, "BEEF-vdW": -1.7}}, "note": "An added molecule's energy is a small difference between two layers, which magnifies their errors several times."}, "structure_of_one_layer": {"molecules_per_nm²": 3.44, "cell_Å": [[6.926, 11.033, 0.0], [-5.605, 3.678, 0.0], [0.0, 0.0, 42.0]], "atoms_Å": ["O 2.32 6.85 1.00 held", "O -0.62 7.77 1.45 held", "O -1.22 4.18 1.55 held", "Hf -1.77 9.66 1.90 held", "O 2.56 4.31 1.95 held", "Hf -1.81 6.23 2.16 held", "Hf 0.65 3.77 2.45 held", "O -3.83 5.67 2.14 held", "Hf -5.03 3.99 2.42 held", "O 0.22 5.78 2.94 held", "O 0.09 9.56 3.15 held", "O 2.91 6.74 3.49 held", "O -1.88 6.57 4.13", "O 1.03 3.84 4.50", "O -5.37 3.95 4.74", "Hf -0.11 5.70 5.04", "O -1.38 4.10 5.27", "Hf 0.38 9.60 5.27", "Hf 2.91 7.16 5.49", "O -1.56 9.04 5.54", "Hf -2.85 7.48 5.75", "O -3.81 5.50 6.07", "O 1.62 5.61 6.26", "O -1.07 6.65 6.59", "O 0.43 9.98 7.31", "O 3.21 7.21 7.67", "O -3.17 7.37 7.84", "Hf -4.15 5.40 8.23", "O -5.36 3.79 8.66", "Hf 2.01 5.60 8.60", "Hf -1.10 6.90 8.55", "O 0.01 5.08 8.61", "Hf -0.60 10.83 8.79", "O -1.52 8.93 9.13", "O -2.34 5.43 9.29", "O 0.49 2.69 9.86", "O -3.95 3.17 1.00 held", "O 5.65 11.45 1.45 held", "O -0.56 11.53 1.55 held", "Hf -2.43 2.31 1.90 held", "O 3.22 11.66 1.95 held", "Hf 4.45 9.91 2.16 held", "Hf 1.31 11.13 2.45 held", "O 2.43 9.34 2.14 held", "Hf 1.24 7.67 2.42 held", "O 0.88 13.13 2.94 held", "O -0.57 2.21 3.15 held", "O -3.36 3.06 3.49 held", "O 4.38 10.24 4.13", "O 1.69 11.19 4.50", "O 0.90 7.63 4.72", "Hf 0.55 13.05 5.04", "O 4.88 7.78 5.27", "Hf -0.28 2.25 5.31", "Hf -3.35 3.49 5.50", "O -2.23 1.67 5.55", "Hf 3.42 11.14 5.76", "O 2.44 9.16 6.08", "O 2.28 12.95 6.28", "O 5.17 10.28 6.61", "O -0.25 2.62 7.33", "O -3.04 3.56 7.68", "O 3.06 11.00 7.86", "Hf 2.16 9.05 8.23", "O 0.93 7.45 8.78", "Hf 2.68 12.98 8.54", "Hf 5.17 10.57 8.56", "O 0.72 12.41 8.68", "Hf -1.28 3.50 8.91", "O -2.17 1.51 9.01", "O 3.93 9.02 9.29", "O 1.04 9.97 9.88", "O 2.68 12.92 10.59", "C 1.75 12.61 11.61", "C 1.18 13.88 12.31", "C 1.30 13.74 13.82", "F 2.63 13.55 14.18", "F 0.62 12.62 14.24", "C 0.77 14.98 14.61", "F -0.51 15.21 14.19", "F 1.54 16.05 14.24", "C 0.79 14.85 16.17", "F -0.00 13.80 16.52", "F 2.07 14.59 16.57", "C 0.29 16.13 16.94", "F 1.15 17.15 16.65", "F -0.96 16.43 16.49", "C 0.23 15.98 18.51", "F -0.61 14.96 18.82", "F 1.48 15.68 18.96", "C -0.27 17.28 19.25", "F 0.57 18.31 18.95", "F -1.52 17.58 18.79", "C -0.35 17.15 20.81", "F 0.89 16.88 21.30", "F -1.19 16.13 21.14", "C -0.87 18.44 21.54", "F -0.86 18.20 22.87", "F -0.07 19.50 21.29", "F -2.13 18.75 21.16", "H 0.91 12.04 11.18", "H 2.24 11.96 12.35", "H 0.12 14.04 12.07", "H 1.74 14.77 11.99", "O -2.16 3.26 10.96", "C -2.40 4.24 11.99", "C -1.05 4.63 12.60", "C -1.04 4.72 14.11", "F 0.26 4.65 14.56", "F -1.72 3.65 14.65", "C -1.67 6.02 14.72", "F -2.94 6.13 14.23", "F -0.94 7.09 14.24", "C -1.72 6.08 16.28", "F -2.51 5.06 16.71", "F -0.45 5.90 16.75", "C -2.27 7.42 16.90", "F -1.43 8.44 16.54", "F -3.50 7.67 16.37", "C -2.39 7.39 18.47", "F -3.25 6.39 18.81", "F -1.16 7.11 18.98", "C -2.92 8.72 19.12", "F -2.11 9.75 18.76", "F -4.18 8.96 18.64", "C -3.00 8.67 20.69", "F -1.76 8.42 21.20", "F -3.85 7.68 21.07", "C -3.51 9.99 21.36", "F -3.55 9.80 22.70", "F -2.68 11.02 21.10", "F -4.75 10.31 20.94", "H -2.92 5.11 11.56", "H -3.03 3.77 12.75", "H -0.64 5.55 12.16", "H -0.34 3.82 12.38", "O -3.80 8.66 10.54", "C -2.97 8.37 11.65", "C -3.15 9.39 12.78", "C -2.34 10.64 12.61", "F -2.30 11.03 11.26", "F -1.02 10.45 12.96", "C -2.87 11.92 13.35", "F -4.13 12.17 12.84", "F -2.07 12.98 13.02", "C -2.96 11.82 14.91", "F -3.76 10.74 15.21", "F -1.71 11.57 15.38", "C -3.56 13.08 15.62", "F -2.82 14.17 15.27", "F -4.84 13.25 15.17", "C -3.58 12.99 17.19", "F -4.34 11.91 17.55", "F -2.31 12.80 17.64", "C -4.17 14.27 17.90", "F -3.39 15.35 17.58", "F -5.43 14.49 17.44", "C -4.24 14.17 19.46", "F -2.99 13.94 19.96", "F -5.05 13.14 19.81", "C -4.78 15.46 20.18", "F -4.86 15.20 21.50", "F -3.96 16.51 19.99", "F -6.01 15.78 19.72", "H -3.24 7.38 12.05", "H -1.90 8.32 11.35", "H -2.87 8.94 13.75", "H -4.21 9.66 12.84", "H 1.00 3.48 10.21", "H 0.87 9.30 10.58", "H -2.98 2.60 10.92"]}, "run_times": ["rev-vdW-DF2 relaxation of a molecule in VASP, with the learned potential PET-MAD-S choosing the steps, 2 runs (33 atoms): 599 to 876 s each on 32 vCPUs (AMD EPYC).", "single points of a molecule in VASP, in rev-vdW-DF2, optB88-vdW, BEEF-vdW (33 atoms): 692 s on 32 vCPUs (AMD EPYC).", "single points of a molecule in VASP, in r²SCAN+rVV10 (33 atoms): 335 s on 32 vCPUs (AMD EPYC).", "search over packings with the learned potential PET-MAD-S and D3, 6 runs (99 to 171 atoms): 904 to 2,564 s each on 32 vCPUs (AMD EPYC, Intel Xeon).", "rev-vdW-DF2 relaxation in VASP, with the learned potential PET-MAD-S choosing the steps, 8 runs (69 to 171 atoms): 876 to 3,547 s each on 32 vCPUs (AMD EPYC, Intel Xeon).", "single points in VASP, in rev-vdW-DF2, optB88-vdW, BEEF-vdW, 3 runs (69 to 171 atoms): 606 to 2,176 s each on 32 vCPUs (AMD EPYC, Intel Xeon).", "single points in VASP, in r²SCAN+rVV10, 4 runs (36 to 171 atoms): 738 to 3,431 s each on 32 vCPUs (AMD EPYC, Intel Xeon).", "single points in VASP, in rev-vdW-DF2, with spin, 2 runs (69 to 171 atoms): 600 to 1,870 s each on 32 vCPUs (AMD EPYC).", "search over packings with the learned potential PET-MAD-S and D3, 6 runs (45 to 69 atoms): 185 to 1,061 s each on 16 vCPUs (AMD EPYC).", "rev-vdW-DF2 relaxation in VASP, with the learned potential PET-MAD-S choosing the steps, 2 runs (36 atoms): 1,160 to 1,187 s each on 16 vCPUs (AMD EPYC, Intel Xeon).", "single points in VASP, in rev-vdW-DF2, optB88-vdW, BEEF-vdW (36 atoms): 1,134 s on 16 vCPUs (AMD EPYC)."]}